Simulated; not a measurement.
{"formula": "Ca2Au3Sn", "space_group": "Pmm2", "property": "plasma frequency and Fermi velocity", "method": {"name": "r²SCAN", "program": "The DFT code and BoltzTraP2 26.3.1", "known_error": "In our tests on 28 metals, its plasma frequencies missed the measured ones by 13% in the median and were mostly too high, most of all in the magnets Fe and FeSn, at 1.7 and 2.6 times the measured."}, "notes": ["BoltzTraP2 interpolated the bands from 1704 irreducible k-points. The sums over the Fermi surface are at 300 K, without spin–orbit coupling. The plasma frequency is Drude's, unscreened. All electrons are taken to have one mean free path λ, which isn't calculated. Correlations that make electrons heavier are left out."], "values": {"plasma_frequency_eV": 4.9, "rms_fermi_velocity_1e5_m_per_s": 7.49, "resistivity_times_mean_free_path_1e-16_ohm_m2": 16.5, "lowest_plasma_frequency_eV": 4.6, "highest_plasma_frequency_eV": 5.44, "resistivity_times_mean_free_path_along_best_axis_1e-16_ohm_m2": 15.2, "resistivity_times_mean_free_path_along_worst_axis_1e-16_ohm_m2": 17.2}, "structure": {"cell": {"a": 3.58, "b": 4.762, "c": 8.194}, "sites": [["Ca", "1a", 0, 0, 0], ["Ca", "1b", 0, 0.5, 0.4515], ["Au", "1c", 0.5, 0, 0.3123], ["Au", "1c", 0.5, 0, 0.6493], ["Au", "1d", 0.5, 0.5, 0.1353], ["Sn", "1d", 0.5, 0.5, 0.8003]], "relaxed_in": "r²SCAN", "starting_structure": "a guess, made by putting other elements into a known structure and scaling its cell"}, "ground_state": {"method": "r²SCAN", "program": "dft", "energy_above_hull_meV_per_atom": 29, "magnetic_order": "none"}, "notes_on_the_results": {"notes": ["The plasma frequency is 5.44 eV along a, 4.63 along b and 4.60 along c, with a root mean square of 4.90. On their own k-mesh, these sums have 0.38 states per eV and atom at the Fermi level.", "The resistivity times λ is 15.2 × 10⁻¹⁶ Ω m² along a, 17.1 along b and 17.2 along c, with a harmonic mean of 16.5."]}, "run_times": {"this_property": ["r²SCAN single point with band energies (6 atoms, 336 k-points, bands at 100 k-points): 27 s on 4 vCPUs (AMD EPYC).", "r²SCAN single point with band energies, 6 runs (6 atoms, 336 k-points): from 11 s (bands at 258 k-points) to 32 s (bands at 1,704 k-points) on 16 vCPUs (AMD EPYC), summing to 1.9 min.", "BoltzTraP2, band interpolation and Boltzmann transport, 4 runs (6 atoms, 5 bands): from 12 s (100 irreducible k-points) to 34 s (1,704 irreducible k-points) on 4 vCPUs (AMD EPYC), summing to 74 s.", "Together these used 38 vCPU-minutes."]}}